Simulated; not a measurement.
{"formula": "Sc3Co2Ag", "space_group": "P4/mmm", "property": "plasma frequency and Fermi velocity", "method": {"name": "r²SCAN", "program": "The DFT code and BoltzTraP2 26.3.1", "known_error": "In our tests on 28 metals, its plasma frequencies missed the measured ones by 13% in the median and were mostly too high, most of all in the magnets Fe and FeSn, at 1.7 and 2.6 times the measured."}, "notes": ["BoltzTraP2 interpolated the bands from 720 irreducible k-points. The sums over the Fermi surface are at 300 K, without spin–orbit coupling. The plasma frequency is Drude's, unscreened. All electrons are taken to have one mean free path λ, which isn't calculated. Correlations that make electrons heavier are left out.", "These are the figures of the magnetic order that is given, and can change much with that order.", "The remaining notes are on the crystal's structure and ground state.", "r²SCAN can give a metal moments that are too large, or that the real one lacks, and can choose the wrong order."], "structure": {"cell": {"a": 3.175, "c": 10.149}, "sites": [["Sc", "1a", 0, 0, 0], ["Sc", "2g", 0, 0, 0.3048], ["Co", "2h", 0.5, 0.5, 0.1587], ["Ag", "1d", 0.5, 0.5, 0.5]], "relaxed_in": "r²SCAN", "starting_structure": "a guess, made by putting other elements into another crystal's structure, and relaxing or resizing it with learned potentials"}, "values": {"plasma_frequency_eV": 3.68, "rms_fermi_velocity_1e5_m_per_s": 4.68, "resistivity_times_mean_free_path_1e-16_ohm_m2": 18.4, "lowest_plasma_frequency_eV": 1.17, "highest_plasma_frequency_eV": 4.43, "resistivity_times_mean_free_path_along_best_axis_1e-16_ohm_m2": 13.1, "resistivity_times_mean_free_path_along_worst_axis_1e-16_ohm_m2": 105}, "ground_state": {"method": "r²SCAN", "program": "dft", "energy_above_hull_meV_per_atom": 0, "magnetic_order": "antiferromagnetic"}, "notes_on_the_results": {"notes": ["The plasma frequency is 4.43 eV in the ab plane and 1.17 along c, with a root mean square of 3.68. On their own k-mesh, these sums have 0.40 states per eV and atom at the Fermi level.", "The resistivity times λ is 13.1 × 10⁻¹⁶ Ω m² in the ab plane and 105 along c, with a harmonic mean of 18.4."]}, "run_times": {"this_property": ["r²SCAN single point with band energies, 8 runs (12 atoms, 484 k-points, spin-polarised): from 21 s (bands at 63 k-points) to 55 s (bands at 360 k-points) on 16 vCPUs (AMD EPYC), summing to 5.5 min.", "BoltzTraP2, band interpolation and Boltzmann transport, 4 runs (12 atoms, 14 bands): from 6 s (63 irreducible k-points) to 11 s (720 irreducible k-points) on 4 vCPUs (AMD EPYC), summing to 33 s.", "Together these used 90 vCPU-minutes."]}}